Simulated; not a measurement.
{"reaction": "GeH4 + HCl → GeH3Cl + H2", "what": "Protolysis in the gas: the Cl of HCl takes the place of H on Ge, and that leaves with its H.", "about": "One reaction of two uncharged molecules in the gas. The first is a precursor for atomic layer or chemical vapour deposition, a fragment of one or the product of its earlier exchanges, and the other a co-reactant, etchant, by-product or radical that it may meet. Such reactions run where doses overlap, and are only analogues of those on a surface. The reaction was listed by rule, so the same pair may react faster in another way, and its molecules may never have been made. Each is taken as a monomer, though some, such as BH3 and many of Al's, dimerise. Formulas show which atoms are joined, and no multiple bonds.", "method": {"program": "PySCF 2.15.1, in Gaussian basis sets with density fitting. Elements beyond Kr have scalar-relativistic core potentials, and lighter ones no relativity.", "search": "The learned potential OrbMol-v2 searched each molecule's shapes, conformers and spins. It sought the path from random guesses with the bonds half made, and by drawing the free molecules together, and followed each saddle down on both sides. Isomers of one complex are taken to interconvert freely.", "structures": "The lowest few forms of each molecule and the lowest path's saddles were relaxed in ωB97X-D3(BJ), in def2-TZVP with def2-SVP on C and H. So were that path's intermediates, and the reactants' complex and the deepest one where the potential binds them by over 34 kJ/mol, in one whole spin. That functional also gave the harmonic vibrations (by finite differences), the dipoles, the Mayer bond orders and the Hirshfeld charges, whose free atoms are spherical, spin-restricted Hartree–Fock ones.", "energies": "Single points on those structures in def2-TZVPD, with no counterpoise correction. ωB97M-V is the main method, and each molecule has the spin that is lowest in it. Open shells are unrestricted, and so is a singlet saddle, pair's complex or molecule with a partly filled d shell, where ωB97X-D3(BJ) finds that lower. Those states were tested for stability only in that functional, from which the others start. The d⁰ molecules of Cr, Ru and Os were tested too, unless a doubt says otherwise, but are taken as open shells only where all four functionals prefer that by 8 kJ/mol or more, since exact exchange favours it. Other singlet molecules are restricted and untested. r²SCAN has no exact exchange, and usually puts barriers too low. Spin–orbit coupling is left out, but for the levels of free O, OH and halogen atoms, which are from separate first-order PBE0 runs in our DFT code.", "CCSD(T)": "On restricted Hartree–Fock orbitals with a frozen core, in def2-TZVPP, plus MP2's change on going to def2-QZVPP. It isn't extrapolated to a complete basis. Transition metals' outer s and p shells, and the d shells of Ga to Br and In to I, are correlated in these valence bases with no counterpoise correction, which overbinds their saddles and complexes (by up to 26 kJ/mol, or 39%, in a few tests in MP2).", "thermal_terms": "Ideal gases at 1 bar, of rigid rotors with unscaled harmonic vibrations, each in one conformer. The entropy of modes under about 100 cm⁻¹ is damped by Grimme's formula. All the methods share these terms.", "rates": "Transition-state theory from the free reactants over each saddle, with Eckart's tunnelling. That is in series with their meeting, as hard spheres 5 Å across, and with the products' parting, by detailed balance with such a meeting (or for a single product, with its falling apart at kT/h). They're forward rates, in the limit of high pressure, with any complex in a steady state. An error of 10 kJ/mol changes one eightfold at 300 °C. The shared entropies' error can be tenfold too, and isn't in the spread."}, "known_errors": ["Against measurements on small molecules, ωB97M-V missed three of our five marks. Its reaction enthalpies are off by 7 kJ/mol on average (8%) in 27 cases with no transition metal, which passed, and by 20 (24%) in 14 with one, which missed. Its 16 rates of abstraction are off threefold on average, which passed. Its 12 other rates are off twentyfold, and their changes between like cases by 106%, which missed. The worst are its only two of transition metals: Ti(NMe2)4 with NH3 is ten million times too slow, for no known reason, and Fe(CO)4 with H2, which changes spin, 20,000 times too fast. Its 20 activation energies are off by 7 kJ/mol (42%), which missed. In that order CCSD(T), which lacks that Ti case, is off by 6%, 16%, elevenfold, eightfold and 21%. Four more cases have no calculated rate. Nearly all the rates are of silanes and germanes, and none is of Mo, W, Ru, Rh or Ir, nor of an exchange between centres, a silylation, an addition to an oxo or a transfer of O.", "In 47 random cases with a rate, most of them small, a separate search from other random starts gave one over ten times higher in 1 (2%), by 300,000 times, and over ten times lower in 2.", "DFT refines only the potential's lowest saddle for a stage, unless that fails. "], "molecules": {"GeH4": {"spin": "singlet", "reacting_bonds": ["Ge–H 1.53 Å, order 0.96"], "charges_e": ["Ge +0.24"], "dipole_D": 0.0, "symmetry_number": 12}, "HCl": {"spin": "singlet", "reacting_bonds": ["H–Cl 1.28 Å, order 0.99"], "dipole_D": 1.26, "symmetry_number": 1}, "GeH3Cl": {"spin": "singlet", "reacting_bonds": ["Ge–Cl 2.15 Å, order 1.01"], "charges_e": ["Ge +0.33"], "dipole_D": 2.04, "symmetry_number": 3}, "H2": {"spin": "singlet", "reacting_bonds": ["H–H 0.76 Å, order 1.00"], "dipole_D": 0.0, "symmetry_number": 2}}, "reaction_enthalpy_at_298_K_kJ_mol": {"ωB97M-V": -53.2, "PW6B95-D3(BJ)": -56.5, "PBE0-D3(BJ)": -52.8, "r²SCAN-D4": -57.1, "CCSD(T)": -50.7, "range": "6.4 kJ/mol, 12% of their mean size", "signs": "agree"}, "of_which_zero_point_kJ_mol": -4.9, "reaction_entropy_at_298_K_J_mol_K": -9.7, "ωB97M-V_reaction_free_energy_at_1_bar_kJ_mol": {"100 °C": -49.7, "200 °C": -49.1, "300 °C": -48.7, "400 °C": -48.4}, "paths": [{"whole_spin": "singlet", "tries": 192, "path": "The lowest found. A lower one may exist.", "stages": [{"saddle_between": "the reactants' complex and the products' complex, by descents in DFT", "imaginary_mode_cm-1": "986i", "enthalpy_over_the_free_reactants_at_298_K_kJ_mol": {"ωB97M-V": 169.0, "PW6B95-D3(BJ)": 160.7, "PBE0-D3(BJ)": 153.7, "r²SCAN-D4": 151.1, "CCSD(T)": 179.6, "range": "28.5 kJ/mol, 18% of their mean size", "signs": "agree"}, "of_which_zero_point_kJ_mol": 3.5, "entropy_at_298_K_J_mol_K": -111.1, "parting": ["Ge–H 1.83 Å, order 0.36", "H–Cl 1.77 Å, order 0.26"], "forming": ["Ge–Cl 2.63 Å, order 0.47", "H–H 0.89 Å, order 0.52"], "other_bonds_between_the_two": ["Ge–H 1.93 Å, order 0.20"], "charge_on_the_first_reactants_atoms_e": 0.28, "structure_Å": "Ge 0.00 0.00 0.00; H 1.21 -0.87 0.42; H -0.93 -0.84 -0.86; H -0.31 -0.13 1.80; H 0.52 1.35 -0.45; Cl -2.18 1.31 0.66; H -1.02 0.37 1.60"}]}], "rates": {"°C": [100, 200, 300, 400], "log10_rate_constant_cm3_per_molecule_and_s": {"ωB97M-V": [-35.6, -30.5, -27.2, -24.8], "PW6B95-D3(BJ)": [-34.4, -29.6, -26.4, -24.1], "PBE0-D3(BJ)": [-33.4, -28.8, -25.8, -23.6], "r²SCAN-D4": [-33.1, -28.5, -25.5, -23.4], "CCSD(T)": [-37.1, -31.7, -28.1, -25.6], "range": [4.0, 3.2, 2.6, 2.2]}, "ωB97M-V_log10_chance_per_collision": [-26.2, -21.2, -17.9, -15.5], "ωB97M-V_limited_at_300_°C_by": "a saddle", "ωB97M-V_tunnelling_factor_at_the_highest_saddle": [2.0, 1.5, 1.3, 1.2]}, "run_times": ["search over shapes, conformers and spins, with the learned potential OrbMol-v2, 4 runs (2 to 5 atoms): 10 to 12 s each on 4 vCPUs (AMD EPYC, Intel Xeon).", "ωB97X-D3(BJ) relaxations and vibrations, and single points in four functionals, in PySCF, 4 runs (2 to 5 atoms): 8 to 82 s each on 4 vCPUs (AMD EPYC).", "search for a reaction's path, with the learned potential OrbMol-v2, 2 runs (7 atoms): 124 to 188 s each on 16 vCPUs (AMD EPYC).", "ωB97X-D3(BJ) saddle search and vibrations, and single points in four functionals, in PySCF (7 atoms): 342 s on 4 vCPUs (AMD EPYC).", "CCSD(T) in a triple-zeta basis, and MP2 in that and a quadruple-zeta one, in PySCF, 5 runs (2 to 7 atoms): 4 to 126 s each on 4 vCPUs (AMD EPYC)."]}